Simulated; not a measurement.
{"material": "amorphous Ge₃₆Si₁₄Te₅₀", "family": "chalcogenide glasses", "design": {"Ge": 36, "As": 0, "Sb": 0, "Si": 14, "Ga": 0, "chalcogens": {"Te": 100}}, "nominal_atomic_percent": {"Ge": 36, "Si": 14, "Te": 50.0}, "method": "One small cell of this glass, which a learned potential quenched from the melt. r²SCAN-D3 in the DFT code relaxed the atoms without spin, in a cell whose volume the potential had set, and HSE06 was run on the result. A gap lies between a cell's highest filled and lowest empty levels at Γ. The gap without tail states leaves about four orbitals per hundred atoms out of each band. The formation energy is from the elements' crystals, with no correction. The quench is many orders of magnitude faster than any real melt's, and the glass has no hydrogen or pores, so a deposited film may be denser or lighter. This composition may crystallise or unmix when it is really melted. In tests r²SCAN-D3 lowered the potential's resting cells by 20 to 75 meV/atom, so the potential's structures are approximate.", "check_against_measurements": "None of these values has been checked against measurements.", "atoms_in_the_cell": {"Ge": 29, "Si": 11, "Te": 40}, "shows_crystalline_order": false, "formation_energy_ev_per_atom": 0.06, "r2scan_gap_ev": 0.824, "r2scan_gap_without_tail_states_ev": 1.258, "hse06_gap_ev": 1.148, "hse06_gap_without_tail_states_ev": 1.604, "relaxation": {"converged": true, "steps": 28, "energy_change_ev": -3.108, "largest_force_left_ev_per_angstrom": 0.029}, "structure_from_the_learned_potential": {"cubic_cell_side_angstrom": 13.681, "positions_angstrom": {"Ge": [[3.009, 5.974, 3.172], [7.134, 3.8, 5.264], [0.937, 1.427, 3.278], [11.39, 8.261, 5.737], [10.638, 5.636, 9.351], [1.382, 10.852, 6.152], [5.49, 10.529, 1.895], [7.84, 13.291, 11.239], [12.521, 11.267, 3.165], [11.278, 11.515, 11.193], [9.122, 12.104, 1.035], [3.779, 6.838, 10.837], [2.522, 3.237, 6.864], [5.257, 10.059, 13.054], [5.657, 2.266, 13.457], [8.118, 5.72, 12.44], [13.148, 4.701, 4.911], [4.123, 12.864, 9.425], [6.096, 1.236, 8.135], [11.343, 12.912, 1.726], [9.03, 8.942, 8.678], [4.505, 4.557, 10.02], [3.042, 5.652, 0.655], [12.537, 3.821, 8.699], [9.864, 0.773, 7.69], [2.616, 2.898, 10.649], [2.303, 13.064, 12.795], [1.14, 6.903, 10.985], [13.342, 9.641, 0.164]], "Si": [[2.175, 9.714, 4.141], [10.663, 1.942, 4.08], [9.066, 11.565, 12.368], [3.305, 10.474, 9.729], [9.462, 3.998, 4.303], [11.178, 1.626, 1.805], [4.496, 9.398, 3.822], [8.96, 1.673, 11.795], [4.454, 12.775, 4.934], [9.33, 2.172, 0.413], [8.358, 4.325, 0.823]], "Te": [[10.972, 1.448, 10.342], [7.004, 3.412, 11.244], [0.294, 4.232, 10.97], [4.736, 4.696, 7.452], [6.028, 1.047, 5.437], [12.46, 11.186, 5.787], [9.491, 13.581, 4.857], [1.755, 0.246, 10.234], [4.968, 7.158, 13.207], [12.845, 1.944, 5.422], [7.814, 9.424, 12.145], [12.825, 12.49, 13.235], [0.755, 6.782, 13.636], [0.729, 5.326, 7.268], [5.525, 10.668, 5.794], [2.785, 3.451, 4.075], [1.382, 11.379, 2.404], [8.857, 9.039, 6.006], [5.009, 8.651, 9.334], [5.247, 7.017, 4.049], [9.888, 5.578, 2.366], [2.365, 13.298, 6.245], [11.811, 8.956, 11.718], [13.315, 2.795, 1.325], [7.65, 0.578, 1.471], [2.984, 2.967, 13.342], [10.737, 5.394, 12.038], [11.681, 8.047, 8.527], [8.014, 10.309, 2.554], [8.074, 6.454, 9.072], [10.716, 5.329, 6.062], [2.461, 10.328, 12.159], [7.852, 12.754, 8.627], [6.095, 4.043, 1.88], [5.278, 13.029, 11.949], [11.506, 9.131, 2.107], [4.483, 12.962, 2.369], [1.278, 9.666, 8.473], [0.981, 7.537, 3.87], [8.243, 3.0, 7.659]]}}, "structure_relaxed_by_dft": {"cubic_cell_side_angstrom": 13.681, "positions_angstrom": {"Ge": [[3.102, 6.118, 3.472], [6.909, 3.958, 4.48], [1.16, 1.481, 3.282], [11.502, 8.64, 5.813], [10.462, 5.9, 9.056], [1.513, 11.033, 6.189], [5.302, 10.77, 1.796], [8.103, 12.633, 11.165], [12.497, 11.104, 3.196], [11.715, 11.13, 11.102], [9.222, 11.814, 0.867], [3.506, 6.861, 11.165], [2.04, 3.531, 7.174], [5.09, 10.149, 12.948], [5.723, 1.78, 0.03], [8.005, 5.229, 12.041], [13.278, 4.776, 4.517], [4.353, 13.021, 9.475], [5.607, 2.379, 8.135], [11.396, 12.711, 1.678], [8.735, 9.067, 8.345], [4.795, 4.775, 10.508], [2.881, 5.737, 0.998], [11.61, 4.122, 7.643], [9.035, 0.72, 7.859], [2.791, 3.331, 11.143], [1.845, 13.164, 13.117], [0.872, 6.918, 11.339], [13.368, 8.912, 0.662]], "Si": [[2.272, 9.88, 4.177], [10.602, 1.887, 4.082], [9.514, 11.089, 12.263], [3.243, 10.756, 9.895], [9.406, 3.939, 4.017], [11.239, 1.414, 1.824], [4.586, 9.681, 3.861], [9.208, 1.101, 11.574], [4.564, 13.174, 5.003], [9.559, 1.814, 0.188], [8.64, 4.001, 0.381]], "Te": [[10.983, 1.05, 9.78], [7.143, 2.662, 11.307], [0.476, 4.345, 10.572], [4.35, 4.862, 7.812], [6.137, 1.382, 5.632], [12.594, 11.414, 5.818], [9.656, 13.563, 5.277], [2.131, 0.645, 10.553], [4.668, 7.202, 13.554], [12.91, 2.093, 5.191], [8.901, 8.651, 12.213], [12.716, 12.763, 13.017], [0.391, 6.23, 0.277], [0.246, 5.549, 7.076], [5.491, 10.959, 5.853], [2.838, 3.681, 4.443], [1.315, 11.508, 2.492], [9.029, 9.605, 5.728], [4.839, 8.756, 9.789], [5.331, 7.264, 4.237], [10.273, 5.146, 1.932], [2.429, 13.528, 6.298], [11.782, 8.468, 12.105], [13.453, 2.4, 1.19], [7.886, 0.342, 1.413], [3.094, 3.231, 0.157], [10.614, 4.987, 11.522], [11.368, 8.455, 8.684], [7.832, 10.2, 2.329], [7.939, 6.377, 8.438], [10.743, 5.539, 5.475], [2.377, 10.542, 12.334], [8.105, 11.939, 8.641], [6.473, 3.884, 1.752], [5.57, 12.785, 11.955], [11.381, 8.838, 2.49], [4.439, 13.219, 2.479], [1.161, 10.099, 8.598], [1.067, 7.69, 3.927], [8.124, 3.375, 7.742]]}}, "run_times": ["a learned potential's quench at 0.5 K/ps in LAMMPS, 4 melts to a run, 4 runs (400 atoms): 4,768 to 4,791 s each on 4 vCPUs (Intel Xeon).", "a learned potential's quench of 6 small cells in LAMMPS (80 atoms): 169 s on 4 vCPUs (AMD EPYC).", "r²SCAN-D3 relaxation, 6 runs (78 to 80 atoms): 110 to 391 s each on 16 vCPUs (Intel Xeon).", "r²SCAN-D3 single point, 6 runs (78 to 80 atoms): 12 to 37 s each on 16 vCPUs (Intel Xeon).", "HSE06 single point, 6 runs (78 to 80 atoms): 42 to 131 s each on 16 vCPUs (Intel Xeon)."]}